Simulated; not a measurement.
{"formula": "Fr2TlTaO4", "space_group": "Imm2", "property": "band gap", "method": {"name": "HSE06, without phonons or spin–orbit coupling, but for the values that name the coupling", "program": "dft"}, "notes": ["HSE06's band edges were sought on its k-mesh, at points where the ground state's bands lie at or near their edges, and where its own levels pointed to a narrower gap. So a place that symmetry doesn't fix is usually taken from those bands, and is only rough.", "The change that spin–orbit coupling makes to the gap is from HSE06 made self-consistent with it.", "Coordinates of k are in the reciprocal axes of the conventional cell.", "The remaining notes are on the crystal's structure and ground state.", "Nearly all the compounds of Fr from which the hull is built are copies of like elements' compounds, so a missing competing phase is likelier than usual."], "structure": {"cell": {"a": 6.377, "b": 8.866, "c": 6.967}, "sites": [["Fr", "4d", 0, 0.2501, 0], ["Tl", "2a", 0, 0, 0.4621], ["Ta", "2b", 0, 0.5, 0.5599], ["O", "4c", 0.2608, 0, 0.2141], ["O", "4d", 0, 0.3269, 0.4134]], "relaxed_in": "r²SCAN+rVV10", "starting_structure": "a guess, made by putting other elements into another crystal's structure, with its cell estimated from like compounds, by learned potentials and a fit to DFT's volumes"}, "values": {"band_gap_eV": 4.66, "gap_type": "indirect", "valence_top_at": "zone-boundary point k = (0.5, 0.5, 0.5)", "conduction_bottom_at": "near k = (0.3, 0, 0.18)", "least_direct_gap_eV": 5.05, "least_direct_gap_at": "near k = (0.39, 0.17, 0.22)", "band_gap_with_spin_orbit_eV": 4.54, "least_direct_gap_with_spin_orbit_eV": 4.91}, "ground_state": {"method": "r²SCAN+rVV10", "program": "dft", "energy_above_hull_meV_per_atom": 19, "band_gap_eV": 3.94, "band_gap_with_spin_orbit_eV": 3.82, "magnetic_order": "none"}, "notes_on_the_results": {"on_the_method": {"known_error": "In our tests on 35 oxides of early transition metals to which it gave over 4 eV, HSE06's gap was always wider than the measured one, mostly an edge of absorption, by 1.0 eV on average."}}, "run_times": {"this_property": ["HSE06 single point with band energies, 2 runs (8 atoms, 3×3×3 k-mesh): 9 s (bands at 7 k-points) and 9 s (bands at 3 k-points) on 16 vCPUs (AMD EPYC).", "HSE06+SOC single point with band energies (8 atoms, 3×3×3 k-mesh, bands at 3 k-points): 7.3 min on 32 vCPUs (AMD EPYC).", "Together these used 4.0 vCPU-hours."]}}